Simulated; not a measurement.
{"material": "Pm-3m VIr₃(110) on Pnma Ca₃SiO(001)", "family": "metals on semiconductors and insulators", "design": {"substrate": "Ca3SiO", "film": "VIr3", "fit": 1}, "method": "One abrupt interface between two stoichiometric slabs in vacuum, at 0 K, with the film strained to the substrate. Indices are on the axes of each space group's standard setting. Each crystal was relaxed beforehand in r²SCAN+rVV10 in VASP. The learned potential PET-MAD ranked its faces and endings, and with D3 chose the arrangement, and but for magnetic metals and some other magnets set the film's thinning and inner displacements and each slab's far face, which DFT holds as they are. r²SCAN+rVV10 in our DFT code (PAW, 480 eV, dipole correction) relaxed up to 6 Å on each side of the interface, and the same atoms of each slab alone, for up to three pairs of endings. The values are those of the pair with the highest work of separation less the cost of its two cuts, which is the potential's less what the bare slabs gain in DFT. Band edges are those of the unstrained bulk crystals in HSE06, plus any spin–orbit shift from r²SCAN in VASP, lined up by the atoms' potentials in each slab's middle, and followed to the interface along any field there.", "check_against_measurements": {"summary": "The barriers were compared with published measurements on 249 pairs, whatever face was measured and with a pair's two barriers related by its measured gap, and were 0.45 eV off for electrons and 0.53 for holes (root mean square), with the largest misses on wide gaps. Their differences between two substrates under one metal beat predicting none, though for electrons only narrowly without the gaps of over 5 eV, but those between two metals on one substrate didn't: they were 0.44 eV off against 0.38, though 70% of those measured at 0.2 eV or more had the right sign. The works were compared with those of 62 pairs, mostly from liquid drops on ceramics or glass and then raised by 28% (the median by which the solid metals' calculated surface energies exceed their liquids' measured surface tensions), and were 0.76 J/m² too high on average, most of all on nitrides, SiC and diamond, and their differences were worse than predicting none (1.04 against 0.54 J/m²). The dipole is unchecked. Where two metals' barriers were calculated to differ by 0.65 eV or more, the measured difference was typically a third of that, so a ranking of metals is the calculation's, and may not hold in real contacts. The 25 electron barriers that were calculated at 0.6 eV or less, with 1.5 eV or more for holes, were 0.5 eV too low on average. About a fifth of the library was added after this comparison: most of its magnets, ordered alloys and semimetals, every crystal of over 24 atoms, and those with Pr, Nd or a noble gas. Eleven electron barriers with those metals, seven of them Cr's, were then 0.77 eV off, or 0.43 without Cr on BN, which was 2.2 eV too low. Three more were stopped unfinished.", "properties": {"electron barrier": {"bar": "missed, with an error in a change of substrate of 0.63 eV, against a bar of 0.40 and 1.31 for predicting no change", "least_change_taken_as_resolved": "0.65 eV"}, "hole barrier": {"bar": "missed, with an error in a change of substrate of 0.80 eV, against a bar of 0.40 and 1.71 for predicting no change", "least_change_taken_as_resolved": "0.8 eV"}}, "failed": {"a barrier's change between two metals on one substrate": "an error of 0.44 eV, against a bar of 0.40 and 0.38 for predicting no change", "work of separation": "an error in a change of 1.04 J/m², against a bar of 0.45 and 0.54 for predicting no change"}}, "known_limit": "Against measurements of liquid metals on crystals with a gap, this method's works of separation did worse than predicting no change. They are those of ideal, clean faces, and can be many times the measured ones, above all on diamond, SiC and nitrides.", "warnings": ["Nothing tests how far the two crystals would react in time, or whether this interface could be grown. Other faces, endings or oxygen contents can give very different values."], "caution": "Some of these results are doubtful; see the notes after them.", "substrate": {"formula": "Ca3SiO", "space_group": "Pnma", "lattice_lengths_A": [6.632, 9.374, 6.652], "face": "(001)", "cells_in_the_ending": 1, "outer_planes_before_relaxing": "Ca₂, CaSi₂O₂ at 1.7 Å, Ca at 1.9 Å (the cut goes through a plane of Ca₄, and leaves it partly filled, with Ca₂)", "on_the_relaxed_bare_face": "each element's outermost atom lies at a depth of 0.0 Å for Ca, 1.2 Å for O and 1.4 Å for Si", "hse06_gap_eV": 0.55, "r2scan_rvv10_gap_without_spin_orbit_coupling_eV": 0.27, "spin_orbit_coupling_included": false, "bare_ionisation_energy_eV": 1.91, "bare_electron_affinity_eV": 1.35}, "film": {"formula": "VIr3", "space_group": "Pm-3m", "lattice_lengths_A": [3.8, 3.8, 3.8], "face": "(110)", "cells_in_the_ending": 1, "outer_planes_before_relaxing": "Ir₂, VIr at 1.3 Å, Ir₂ at 2.7 Å", "on_the_relaxed_bare_face": "each element's outermost atom lies at a depth of 0.0 Å for Ir and 1.2 Å for V", "note": "The lattice lengths are the unstrained crystal's, and the bare levels the strained film's.", "bare_work_function_eV": 4.72}, "fit": "3 cells of VIr₃(110) on 1 of Ca₃SiO(001), with [1-11] along [100], in 62.2 Å² and 130 atoms; the film is strained by +0.8% and +0.7% in the plane and −0.1% along its normal", "values": {"electron_barrier_eV": 0.62, "hole_barrier_eV": -0.06, "work_of_separation_J_per_m2": 2.71, "shortest_distance_across_A": 2.33, "interface_dipole_eV": 2.75}, "standard_errors": {"work_of_separation_J_per_m2": 0.03, "electron_barrier_eV": 0.24, "hole_barrier_eV": 0.24, "interface_dipole_eV": 0.22, "shortest_distance_across_A": 0.02}, "definitions": {"electron_barrier_eV": "The substrate's conduction edge less the Fermi level.", "hole_barrier_eV": "The Fermi level less the substrate's valence edge.", "work_of_separation_J_per_m2": "The energy to part the interface into two relaxed slabs, with the film still strained.", "shortest_distance_across_A": "The shortest distance between an atom of the substrate and one of the film.", "interface_dipole_eV": "How far joining raises the film's levels against the substrate's, from where a common vacuum level puts them.", "standard_errors": "Rough allowances for tied endings, a field in a slab, charge in r²SCAN's bands or a semimetal's gap on the k-mesh. They aren't statistical, and leave out the method's own error."}, "search": ["the learned potential PET-MAD, with D3's dispersion, relaxed 64 placings of 6 pairs of endings, and has a work of separation of 2.83 J/m² for this one", "Ca₃SiO ends, before relaxing and in one cell of its face, in Ca₂, CaSi₂O₂ at 1.7 Å, Ca at 1.9 Å (the cut goes through a plane of Ca₄, and leaves it partly filled, with Ca₂)", "VIr₃ ends, before relaxing and in one cell of its face, in Ir₂, VIr at 1.3 Å, Ir₂ at 2.7 Å"], "other_endings": ["in the same DFT with Ca₃SiO ending in Ca₂, CaSi₂O₂ at 1.6 Å, Ca at 1.8 Å (the cut goes through a plane of Ca₄, and leaves it partly filled, with Ca₂), which ranks 0.00 J/m² behind: electron barrier 0.37 eV, hole barrier 0.19 eV, dipole +2.95 eV and work of separation 2.67 J/m², with a bare ionisation energy of 1.96 eV for Ca₃SiO and Ir–Si nearest across (its joined cell's furthest atom, of Ca, moved 0.92 Å; less sure, for charge in r²SCAN's own bands)", "in the same DFT with Ca₃SiO ending in another arrangement of the same planes, which ranks 0.05 J/m² behind: electron barrier 0.35 eV, hole barrier 0.20 eV, dipole +2.95 eV and work of separation 2.65 J/m², with a bare ionisation energy of 1.97 eV for Ca₃SiO and Ir–Si nearest across (its joined cell's furthest atom, of Ca, moved 1.02 Å; less sure, for charge in r²SCAN's own bands)", "another pair of endings ties with the first, in this ranking or in the potential's alone, so its values could have come first"], "bonding": "shortest distance across 2.33 Å (Ir–O, the film's atom first); contacts within 1.17 times their covalent radii and 0.7 Å of both atoms' shortest: Ir–O 3.2 per nm² at 2.33–2.35 Å, Ir–Si 6.4 per nm² at 2.59–2.61 Å, Ir–Ca 22.5 per nm² at 2.68–3.25 Å, V–Ca 3.2 per nm² at 3.21–3.38 Å", "structure": {"cell_A": [[6.632, 0.0, 0.0], [0.0, 9.374, 0.0], [0.0, 0.0, 50.4]], "symbols": "Ca Ca Ca Si O O Si Ca Ca Ca Ca Ca Ca Si O O Si Ca Ca Ca Ca Ca Ca Si O O Si Ca Ca Ca Ca Ca Ca Si O O Si Ca Ca Ca Ca Ca Ca Si O O Si Ca Ca Ca Ca Ca Ca Si O O Si Ca Ca Ca Ca Ca Ca Si O O Si Ca Ca Ca V Ir Ir Ir V Ir Ir Ir V Ir Ir Ir V Ir Ir Ir V Ir Ir Ir V Ir Ir Ir V Ir Ir Ir V Ir Ir Ir V Ir Ir Ir V Ir Ir Ir V Ir Ir Ir V Ir Ir Ir V Ir Ir Ir V Ir Ir Ir V Ir Ir Ir", "substrate_atoms": 70, "positions_from_the_learned_potential_A": [[5.65, 0.02, 7.49], [1.01, 4.68, 7.5], [3.31, 7.03, 8.57], [0.01, 2.34, 8.89], [3.01, 4.7, 8.67], [3.63, 9.36, 8.66], [0.01, 7.04, 8.93], [3.31, 2.34, 8.72], [4.91, 9.26, 10.53], [5.03, 4.75, 10.19], [1.64, 9.31, 10.24], [1.76, 4.79, 10.57], [0.01, 2.34, 11.89], [3.33, 7.04, 12.04], [6.61, 4.68, 12.07], [0.01, 0.01, 12.07], [3.3, 2.34, 12.04], [0.01, 7.03, 12.21], [4.93, 0.16, 13.65], [4.93, 4.53, 13.65], [1.61, 0.16, 13.74], [1.61, 4.53, 13.74], [3.31, 7.03, 15.14], [6.62, 2.34, 15.36], [3.32, 4.69, 15.36], [3.32, 0.0, 15.36], [0.02, 7.03, 15.36], [3.32, 2.34, 15.58], [5.02, 9.22, 16.98], [5.02, 4.84, 16.98], [1.7, 9.22, 17.07], [1.7, 4.84, 17.07], [0.0, 2.34, 18.47], [3.33, 7.03, 18.68], [0.0, 4.69, 18.69], [0.0, 0.0, 18.69], [3.3, 2.34, 18.69], [6.63, 7.03, 18.9], [4.93, 0.16, 20.3], [4.93, 4.53, 20.3], [1.61, 0.16, 20.39], [1.61, 4.53, 20.39], [3.31, 7.03, 21.79], [6.62, 2.34, 22.01], [3.32, 4.69, 22.01], [3.32, 0.0, 22.01], [0.02, 7.03, 22.01], [3.32, 2.34, 22.23], [5.02, 9.22, 23.63], [5.02, 4.84, 23.63], [1.7, 9.22, 23.72], [1.7, 4.84, 23.72], [6.63, 2.35, 25.16], [3.34, 7.04, 25.29], [6.62, 4.68, 25.34], [0.03, 0.01, 25.34], [3.31, 2.34, 25.27], [0.01, 7.03, 25.57], [5.08, 0.07, 27.29], [4.71, 4.58, 26.7], [1.9, 0.14, 26.75], [1.54, 4.59, 27.32], [3.31, 7.02, 28.85], [0.01, 2.34, 28.88], [3.46, 4.68, 28.52], [3.18, 9.37, 28.54], [0.0, 7.03, 28.53], [3.34, 2.34, 29.11], [5.49, 4.93, 29.59], [1.13, 9.13, 29.61], [1.11, 3.9, 42.83], [5.54, 5.46, 42.91], [3.31, 4.68, 41.8], [1.12, 6.24, 41.8], [5.53, 5.46, 40.37], [1.11, 3.9, 40.37], [1.11, 6.24, 39.05], [3.32, 4.68, 39.05], [1.11, 3.9, 37.7], [5.54, 5.46, 37.7], [3.32, 4.68, 36.36], [1.11, 6.24, 36.36], [5.54, 5.46, 35.0], [1.12, 3.91, 35.03], [1.11, 6.26, 33.65], [3.33, 4.68, 33.68], [1.05, 3.96, 32.34], [5.52, 5.43, 32.38], [3.16, 4.66, 31.1], [1.14, 6.3, 30.94], [3.32, 7.02, 42.83], [1.11, 8.58, 42.91], [5.52, 7.81, 41.8], [3.33, 9.36, 41.8], [1.11, 8.59, 40.37], [3.32, 7.02, 40.37], [3.32, 9.37, 39.05], [5.54, 7.8, 39.05], [3.32, 7.02, 37.7], [1.11, 8.59, 37.7], [5.54, 7.8, 36.36], [3.32, 9.37, 36.36], [1.11, 8.59, 35.0], [3.32, 7.02, 35.02], [3.32, 9.36, 33.68], [5.53, 7.78, 33.65], [3.32, 7.02, 32.21], [1.12, 8.62, 32.39], [5.5, 7.74, 30.94], [3.48, 9.37, 31.1], [5.53, 0.77, 42.83], [3.32, 2.33, 42.91], [1.1, 1.56, 41.8], [5.54, 3.11, 41.8], [3.32, 2.34, 40.37], [5.53, 0.77, 40.37], [5.53, 3.12, 39.05], [1.11, 1.55, 39.05], [5.54, 0.77, 37.7], [3.32, 2.34, 37.7], [1.11, 1.55, 36.36], [5.54, 3.12, 36.36], [3.32, 2.33, 35.01], [5.53, 0.76, 35.03], [5.54, 3.13, 33.73], [1.12, 1.54, 33.73], [5.57, 0.73, 32.34], [3.34, 2.33, 32.45], [1.19, 1.85, 31.07], [5.49, 2.84, 31.07]], "relaxed_positions_A": [[5.65, 0.02, 7.49], [1.01, 4.68, 7.5], [3.31, 7.03, 8.57], [0.01, 2.34, 8.89], [3.01, 4.7, 8.67], [3.63, 9.36, 8.66], [0.01, 7.04, 8.93], [3.31, 2.34, 8.72], [4.91, 9.26, 10.53], [5.03, 4.75, 10.19], [1.64, 9.31, 10.24], [1.76, 4.79, 10.57], [0.01, 2.34, 11.89], [3.33, 7.04, 12.04], [6.61, 4.68, 12.07], [0.01, 0.01, 12.07], [3.3, 2.34, 12.04], [0.01, 7.03, 12.21], [4.93, 0.16, 13.65], [4.93, 4.53, 13.65], [1.61, 0.16, 13.74], [1.61, 4.53, 13.74], [3.31, 7.03, 15.14], [6.62, 2.34, 15.36], [3.32, 4.69, 15.36], [3.32, 0.0, 15.36], [0.02, 7.03, 15.36], [3.32, 2.34, 15.58], [5.02, 9.22, 16.98], [5.02, 4.84, 16.98], [1.7, 9.22, 17.07], [1.7, 4.84, 17.07], [0.0, 2.34, 18.47], [3.33, 7.03, 18.68], [0.0, 4.69, 18.69], [0.0, 0.0, 18.69], [3.3, 2.34, 18.69], [6.63, 7.03, 18.9], [4.93, 0.16, 20.3], [4.93, 4.53, 20.3], [1.61, 0.16, 20.39], [1.61, 4.53, 20.39], [3.31, 7.03, 21.79], [6.62, 2.34, 22.01], [3.32, 4.69, 22.01], [3.32, 0.0, 22.01], [0.02, 7.03, 22.01], [3.32, 2.34, 22.23], [5.02, 9.22, 23.63], [5.02, 4.84, 23.63], [1.7, 9.22, 23.72], [1.7, 4.84, 23.72], [6.63, 2.34, 25.26], [3.33, 7.04, 25.34], [6.64, 4.72, 25.33], [0.01, -0.03, 25.33], [3.32, 2.34, 25.34], [0.0, 7.03, 25.5], [5.05, -0.01, 27.26], [4.77, 4.64, 26.75], [1.84, 0.05, 26.79], [1.57, 4.69, 27.31], [3.32, 7.03, 28.88], [-0.0, 2.34, 28.49], [3.53, 4.7, 28.61], [3.11, 9.36, 28.62], [0.0, 7.03, 28.64], [3.33, 2.34, 28.75], [5.68, 4.72, 29.68], [0.94, 9.35, 29.7], [1.1, 3.9, 42.73], [5.53, 5.46, 42.81], [3.31, 4.69, 41.7], [1.11, 6.24, 41.7], [5.53, 5.46, 40.27], [1.11, 3.9, 40.27], [1.1, 6.24, 38.95], [3.32, 4.68, 38.95], [1.11, 3.9, 37.6], [5.53, 5.46, 37.6], [3.32, 4.68, 36.26], [1.11, 6.24, 36.26], [5.55, 5.43, 34.9], [1.11, 3.91, 34.95], [1.11, 6.27, 33.62], [3.32, 4.69, 33.56], [1.1, 4.09, 32.34], [5.49, 5.49, 32.35], [3.2, 4.59, 30.93], [1.15, 6.33, 30.88], [3.31, 7.02, 42.73], [1.11, 8.59, 42.81], [5.52, 7.81, 41.7], [3.32, 9.36, 41.7], [1.11, 8.59, 40.27], [3.32, 7.02, 40.27], [3.31, 9.37, 38.95], [5.53, 7.81, 38.95], [3.32, 7.02, 37.6], [1.11, 8.59, 37.6], [5.53, 7.81, 36.26], [3.32, 9.37, 36.26], [1.09, 8.62, 34.9], [3.32, 7.03, 34.96], [3.32, 9.36, 33.56], [5.53, 7.78, 33.62], [3.32, 7.03, 32.09], [1.14, 8.56, 32.35], [5.48, 7.72, 30.88], [3.44, 9.47, 30.93], [5.53, 0.77, 42.73], [3.32, 2.34, 42.81], [1.1, 1.56, 41.7], [5.53, 3.11, 41.7], [3.32, 2.34, 40.27], [5.53, 0.78, 40.27], [5.52, 3.12, 38.95], [1.11, 1.56, 38.95], [5.53, 0.77, 37.6], [3.32, 2.34, 37.6], [1.11, 1.56, 36.26], [5.53, 3.12, 36.26], [3.32, 2.34, 34.89], [5.52, 0.77, 34.95], [5.55, 3.12, 33.56], [1.09, 1.56, 33.56], [5.53, 0.58, 32.33], [3.32, 2.34, 32.36], [1.28, 2.43, 30.74], [5.38, 2.27, 30.76]], "largest_force_eV_per_A": 0.023}, "notes_on_the_results": {"warnings": ["Ca₃SiO's bare levels, and so the dipole, are those of its partly filled plane, and may be far from a real surface's. So may the line-up, where the crystals hardly bond.", "The Fermi level has reached r²SCAN's own valence band, whose carriers hold it back, so the barriers are less sure. The edges are read just behind the relaxed atoms.", "A negative barrier's size isn't reliable, since the edges were corrected after the charge had settled, and the k-mesh misses the band's extremum. It means that there is little or no barrier, and that the other is about the gap."]}, "run_times": ["structure search with the learned potential PET-MAD and D3 (130 atoms): 386 s on 16 vCPUs (AMD EPYC).", "r²SCAN+rVV10 potentials and edges of a bulk crystal in our DFT code (20 atoms): 6 s on 16 vCPUs (AMD EPYC).", "HSE06 band edges of a bulk crystal in our DFT code (20 atoms): 9 s on 60 vCPUs (AMD EPYC).", "r²SCAN+rVV10 relaxation of a slab in our DFT code, 4 runs (60 to 130 atoms): 100 to 1,431 s each on 16 vCPUs (Intel Xeon).", "r²SCAN+rVV10 single point of a slab in our DFT code, 3 runs (130 atoms): 313 to 333 s each on 60 vCPUs (Intel Xeon).", "r²SCAN+rVV10 relaxation of a slab in our DFT code, 3 runs (70 atoms): 471 to 628 s each on 16 vCPUs (Intel Xeon).", "r²SCAN+rVV10 single point of a slab in our DFT code, 3 runs (70 atoms): 267 to 853 s each on 16 vCPUs (AMD EPYC, Intel Xeon).", "r²SCAN+rVV10 single point of a slab in our DFT code (60 atoms): 137 s on 16 vCPUs (Intel Xeon)."]}